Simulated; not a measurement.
{"material": "F-43m CdTe(110) on P-31m BaSb₂O₆(10-11)", "family": "junctions of semiconductors and insulators", "design": {"substrate": "BaSb2O6", "film": "CdTe", "fit": 1}, "method": "One abrupt interface between two stoichiometric slabs in vacuum, at 0 K, with the film strained to the substrate. Indices are on the axes of each space group's standard setting. Each crystal was relaxed beforehand in r²SCAN+rVV10 in VASP. The learned potential PET-MAD ranked its faces and endings, and with D3 chose the arrangement, and but for magnetic metals and some other magnets set the film's thinning and inner displacements and each slab's far face, which DFT holds as they are. r²SCAN+rVV10 in our DFT code (PAW, 480 eV, dipole correction) relaxed up to 6 Å on each side of the interface, and the same atoms of each slab alone, for up to three pairs of endings. The values are those of the pair with the highest work of separation less the cost of its two cuts, which is the potential's less what the bare slabs gain in DFT. Band edges are those of the unstrained bulk crystals in HSE06, plus any spin–orbit shift from r²SCAN in VASP, lined up by the atoms' potentials in each slab's middle, and followed to the interface along any field there.", "check_against_measurements": {"summary": "The valence offsets were compared with published measurements on 103 pairs, whatever face was measured, and the conduction offsets on 40, many of them derived from measured gaps. They were 0.91 and 0.93 eV off (root mean square). Half of the valence offsets were within 0.38 eV, but 19 missed by over 1 eV, and the worst by 3.9 eV. Sorted afterwards, those with a face that is said to be made neutral by a partly filled plane, or with a warning of a field, did no better than predicting no change, and those with a gap of over 6 eV were about 1.2 eV off. The work and the dipole are unchecked. About a fifth of the library was added after this comparison: most of its magnets, ordered alloys and semimetals, every crystal of over 24 atoms, and those with Pr, Nd or a noble gas.", "properties": {"valence offset": {"bar": "missed, with a mean error in a change of 0.92 eV, against a bar of 0.35 and 1.76 for predicting no change", "least_change_taken_as_resolved": "0.95 eV"}, "conduction offset": {"bar": "missed, with a mean error in a change of 0.70 eV, against a bar of 0.35 and 1.42 for predicting no change", "least_change_taken_as_resolved": "0.95 eV"}}}, "known_limit": "Our DFT code often warns that a k-mesh, which is shifted off Γ, lacks the crystal's symmetry. For 107 bulk crystals with that warning, the HSE06 gaps were within 0.1 eV of VASP's. Its effect on the slabs is untested.", "warnings": ["Nothing tests how far the two crystals would react in time, or whether this interface could be grown. Other faces, endings or oxygen contents can give very different values."], "caution": "Some of these results are doubtful; see the notes after them.", "substrate": {"formula": "BaSb2O6", "space_group": "P-31m", "lattice_lengths_A": [5.313, 5.313, 5.758], "face": "(10-11)", "cells_in_the_ending": 1, "outer_planes_before_relaxing": "O₂, Sb at 0.5 Å, BaO at 1.0 Å, O at 1.4 Å", "on_the_relaxed_bare_face": "each element's outermost atom lies at a depth of 0.0 Å for O, 0.7 Å for Sb and 1.0 Å for Ba", "hse06_gap_eV": 4.87, "r2scan_rvv10_gap_without_spin_orbit_coupling_eV": 3.77, "spin_orbit_coupling_included": true, "bare_ionisation_energy_eV": 8.55, "bare_electron_affinity_eV": 3.69}, "film": {"formula": "CdTe", "space_group": "F-43m", "lattice_lengths_A": [6.527, 6.527, 6.527], "face": "(110)", "cells_in_the_ending": 1, "outer_planes_before_relaxing": "CdTe, CdTe at 2.3 Å", "on_the_relaxed_bare_face": "each element's outermost atom lies at a depth of 0.0 Å for Te and 0.8 Å for Cd", "note": "The lattice lengths are the unstrained crystal's, and the bare levels the strained film's.", "hse06_gap_eV": 1.29, "r2scan_rvv10_gap_without_spin_orbit_coupling_eV": 1.17, "spin_orbit_coupling_included": true, "bare_ionisation_energy_eV": 5.41, "bare_electron_affinity_eV": 4.12}, "fit": "4 cells of CdTe(110) on 3 of BaSb₂O₆(10-11), with [1-1-2] along [2-1-1-3], in 117.5 Å² and 242 atoms; the film is strained by −0.3% and −2.2% in the plane and +1.3% along its normal", "values": {"valence_offset_eV": 3.21, "conduction_offset_eV": -0.36, "work_of_separation_J_per_m2": 0.37, "shortest_distance_across_A": 2.24, "interface_dipole_eV": 0.08, "alignment": "straddling (type I), with the lower conduction edge in CdTe and the higher valence edge in CdTe"}, "standard_errors": {}, "definitions": {"valence_offset_eV": "The film's valence edge less the substrate's.", "conduction_offset_eV": "The film's conduction edge less the substrate's.", "work_of_separation_J_per_m2": "The energy to part the interface into two relaxed slabs, with the film still strained.", "shortest_distance_across_A": "The shortest distance between an atom of the substrate and one of the film.", "interface_dipole_eV": "How far joining raises the film's levels against the substrate's, from where a common vacuum level puts them."}, "search": ["the learned potential PET-MAD, with D3's dispersion, relaxed 32 placings, and has a work of separation of 0.38 J/m² for this one", "BaSb₂O₆ ends, before relaxing and in one cell of its face, in O₂, Sb at 0.5 Å, BaO at 1.0 Å, O at 1.4 Å", "CdTe ends, before relaxing and in one cell of its face, in CdTe, CdTe at 2.3 Å"], "other_endings": [], "bonding": "shortest distance across 2.24 Å (Cd–O, the film's atom first); contacts within 1.17 times their covalent radii and 0.7 Å of both atoms' shortest: Cd–O 2.6 per nm² at 2.24–2.29 Å, Te–Sb 0.9 per nm² at 2.89 Å, Te–Ba 0.9 per nm² at 3.53 Å", "structure": {"cell_A": [[2.657, 7.371, 0.0], [-13.284, 7.371, 0.0], [0.0, 0.0, 57.6]], "symbols": "O O Sb O Ba O Sb O O O O Sb O Ba O Sb O O O O Sb O Ba O Sb O O O O Sb O Ba O Sb O O O O Sb O Ba O Sb O O O O Sb O Ba O Sb O O O O Sb O Ba O Sb O O O O Sb O Ba O Sb O O O O Sb O Ba O Sb O O O O Sb O Ba O Sb O O O O Sb O Ba O Sb O O O O Sb O Ba O Sb O O O O Sb O Ba O Sb O O O O Sb O Ba O Sb O O O O Sb O Ba O Sb O O O O Sb O Ba O Sb O O O O Sb O Ba O Sb O O O O Sb O Ba O Sb O O Cd Te Cd Te Cd Te Cd Te Cd Te Cd Te Cd Te Cd Te Cd Te Cd Te Cd Te Cd Te Cd Te Cd Te Cd Te Cd Te Cd Te Cd Te Cd Te Cd Te Cd Te Cd Te Cd Te Cd Te Cd Te Cd Te Cd Te Cd Te Cd Te Cd Te Cd Te Cd Te Cd Te Cd Te Cd Te Cd Te Cd Te Cd Te Cd Te Cd Te", "substrate_atoms": 162, "positions_from_the_learned_potential_A": [[-6.38, 11.77, 7.04], [-7.58, 9.02, 7.0], [-7.93, 10.71, 7.71], [-8.96, 12.43, 7.74], [-5.44, 7.72, 8.03], [-4.34, 10.11, 8.55], [-7.97, 4.48, 8.7], [-8.58, 6.35, 9.15], [-6.91, 10.83, 9.38], [-6.32, 7.47, 10.55], [-7.32, 4.65, 10.58], [-7.97, 6.46, 11.07], [-3.67, 8.14, 11.4], [-8.01, 10.63, 11.75], [-9.61, 5.73, 11.97], [-5.31, 7.42, 12.28], [-5.93, 9.25, 12.78], [-9.61, 13.77, 12.8], [-8.99, 10.35, 14.16], [-4.7, 7.5, 14.18], [-5.31, 9.33, 14.68], [-6.33, 11.02, 15.0], [-7.97, 6.12, 15.28], [-6.95, 8.6, 15.56], [-7.97, 10.29, 15.88], [-8.58, 12.12, 16.38], [-4.29, 9.27, 16.39], [-8.99, 5.85, 17.76], [-7.36, 10.37, 17.78], [-7.97, 12.2, 18.28], [-11.65, 6.52, 18.59], [-5.31, 9.0, 18.87], [-6.95, 4.1, 19.16], [-7.97, 5.79, 19.47], [-3.27, 7.62, 19.97], [-6.95, 12.14, 19.99], [-6.33, 8.73, 21.35], [-10.01, 13.24, 21.37], [-7.97, 7.71, 21.87], [-3.68, 9.39, 22.2], [-7.96, 11.89, 22.46], [-9.6, 7.02, 22.84], [-5.32, 8.63, 23.06], [-5.94, 10.46, 23.55], [-6.98, 7.65, 23.61], [-9.02, 11.56, 24.93], [-4.74, 8.69, 24.96], [-5.33, 10.53, 25.44], [-6.25, 12.27, 25.68], [-8.21, 7.39, 25.98], [-7.02, 9.92, 26.34], [-7.94, 11.7, 26.6], [-10.97, 6.11, 27.03], [-4.18, 10.36, 27.02], [-11.69, 11.77, 7.04], [0.39, 1.65, 7.0], [0.04, 3.34, 7.71], [-0.99, 5.06, 7.74], [-10.75, 7.72, 8.03], [-9.65, 10.11, 8.55], [-10.63, 11.86, 8.7], [2.05, 6.35, 9.15], [1.06, 3.46, 9.38], [-11.63, 7.47, 10.55], [-9.98, 12.02, 10.58], [-10.63, 13.83, 11.07], [-8.99, 8.14, 11.4], [-0.04, 3.26, 11.75], [1.02, 5.73, 11.97], [-10.63, 7.42, 12.28], [-11.24, 9.25, 12.78], [-1.64, 6.39, 12.8], [-1.02, 2.98, 14.16], [-10.01, 7.5, 14.18], [-10.63, 9.33, 14.68], [-11.65, 11.02, 15.0], [-10.63, 13.5, 15.28], [-12.26, 8.6, 15.56], [0.0, 2.92, 15.88], [-0.61, 4.75, 16.38], [-9.61, 9.27, 16.39], [1.64, 5.85, 17.76], [0.61, 3.0, 17.78], [-0.0, 4.83, 18.28], [-1.02, 6.52, 18.59], [-10.63, 9.0, 18.87], [-9.61, 11.47, 19.16], [-10.63, 13.16, 19.47], [-8.58, 7.62, 19.97], [1.02, 4.77, 19.99], [-11.65, 8.73, 21.35], [-2.04, 5.87, 21.37], [-0.0, 0.33, 21.87], [-8.99, 9.41, 22.21], [-0.02, 4.5, 22.44], [1.02, 6.97, 22.75], [-10.65, 8.73, 23.09], [-11.29, 10.54, 23.63], [-12.27, 7.68, 23.61], [-0.95, 4.42, 24.98], [-10.11, 8.81, 25.06], [-10.69, 10.69, 25.55], [1.69, 5.05, 25.94], [-13.11, 7.46, 26.12], [0.95, 2.67, 26.45], [-0.06, 4.44, 26.8], [-0.5, 6.31, 27.14], [-9.58, 10.72, 27.31], [-3.72, 4.4, 7.04], [-2.27, 9.02, 7.0], [-5.27, 3.34, 7.71], [-6.31, 5.06, 7.74], [-0.12, 7.72, 8.03], [-1.68, 2.74, 8.55], [-2.66, 4.48, 8.7], [-3.27, 6.35, 9.15], [-4.26, 3.46, 9.38], [-1.01, 7.47, 10.55], [-2.01, 4.65, 10.58], [-2.66, 6.46, 11.07], [-1.01, 0.77, 11.4], [-5.36, 3.26, 11.75], [-4.29, 5.73, 11.97], [0.0, 7.42, 12.28], [-3.27, 1.88, 12.78], [-6.95, 6.39, 12.8], [-3.68, 10.35, 14.16], [0.61, 7.5, 14.18], [-2.66, 1.96, 14.68], [-3.68, 3.65, 15.0], [-2.66, 6.12, 15.28], [-1.64, 8.6, 15.56], [-2.66, 10.29, 15.88], [-5.93, 4.75, 16.38], [-1.64, 1.9, 16.39], [-3.68, 5.85, 17.76], [-4.7, 3.0, 17.78], [-5.31, 4.83, 18.28], [-6.33, 6.52, 18.59], [-2.66, 1.63, 18.87], [-1.64, 4.1, 19.16], [-2.66, 5.79, 19.47], [2.04, 7.62, 19.97], [-4.29, 4.77, 19.99], [-1.02, 8.73, 21.35], [-7.36, 5.87, 21.37], [-2.66, 7.71, 21.87], [-1.01, 2.02, 22.14], [-5.26, 4.47, 22.42], [-4.29, 6.96, 22.75], [0.03, 8.67, 23.06], [-3.17, 3.16, 23.51], [-1.62, 7.68, 23.59], [-6.39, 4.31, 24.87], [-1.89, 1.44, 24.92], [-2.53, 3.27, 25.4], [-3.7, 4.91, 25.55], [-2.63, 7.32, 25.99], [-4.19, 2.46, 26.22], [-5.26, 4.07, 26.44], [-5.28, 5.16, 27.96], [-1.7, 3.35, 27.18], [-12.6, 7.01, 49.78], [0.92, 8.07, 50.6], [-10.81, 10.99, 48.14], [-10.84, 8.17, 48.0], [-12.2, 7.25, 45.72], [1.07, 8.13, 45.72], [-0.24, 7.25, 43.38], [-10.89, 8.13, 43.38], [-12.2, 7.25, 41.04], [1.07, 8.13, 41.04], [-10.87, 10.94, 38.7], [-10.89, 8.13, 38.7], [-12.2, 7.25, 36.37], [1.07, 8.13, 36.36], [-10.87, 10.94, 34.03], [-10.89, 8.13, 34.03], [-12.28, 7.45, 31.66], [0.94, 8.08, 31.58], [-10.32, 10.76, 29.45], [-11.06, 8.13, 29.27], [-7.29, 10.7, 49.78], [-9.71, 11.75, 50.6], [-8.15, 7.3, 48.14], [-5.53, 11.86, 48.0], [-6.88, 10.94, 45.72], [-9.56, 11.82, 45.72], [-10.87, 10.94, 43.38], [-5.57, 11.82, 43.38], [-6.88, 10.94, 41.04], [-9.56, 11.82, 41.04], [-8.21, 7.25, 38.7], [-5.57, 11.82, 38.7], [-6.88, 10.94, 36.37], [-9.56, 11.82, 36.36], [-8.21, 7.25, 34.03], [-5.57, 11.82, 34.03], [-6.95, 10.86, 31.78], [-9.49, 11.96, 31.82], [-8.81, 6.91, 30.19], [-6.07, 11.72, 29.28], [-4.63, 7.01, 49.78], [-7.05, 8.07, 50.6], [-5.5, 3.62, 48.14], [-2.87, 8.17, 48.0], [-4.23, 7.25, 45.72], [-6.9, 8.13, 45.72], [-8.21, 7.25, 43.38], [-2.92, 8.13, 43.38], [-4.23, 7.25, 41.04], [-6.9, 8.13, 41.04], [-5.56, 3.57, 38.7], [-2.92, 8.13, 38.7], [-4.23, 7.25, 36.37], [-6.9, 8.13, 36.36], [-5.56, 3.57, 34.03], [-2.92, 8.13, 34.03], [-4.09, 7.21, 31.64], [-6.85, 8.06, 31.74], [-5.96, 3.74, 29.55], [-3.04, 8.27, 29.35], [-1.98, 3.33, 49.78], [-4.39, 4.38, 50.6], [-0.18, 7.3, 48.14], [-0.22, 4.49, 48.0], [-1.57, 3.57, 45.72], [-4.25, 4.45, 45.72], [-5.56, 3.57, 43.38], [-0.26, 4.45, 43.38], [-1.57, 3.57, 41.04], [-4.25, 4.45, 41.04], [-0.24, 7.25, 38.7], [-0.26, 4.45, 38.7], [-1.57, 3.57, 36.37], [-4.25, 4.45, 36.36], [-0.24, 7.25, 34.03], [-0.26, 4.45, 34.03], [-1.59, 3.47, 31.65], [-4.25, 4.44, 31.69], [-0.59, 7.0, 29.31], [0.3, 4.37, 29.67]], "relaxed_positions_A": [[-6.38, 11.77, 7.04], [-7.58, 9.02, 7.0], [-7.93, 10.71, 7.71], [-8.96, 12.43, 7.74], [-5.44, 7.72, 8.03], [-4.34, 10.11, 8.55], [-7.97, 4.48, 8.7], [-8.58, 6.35, 9.15], [-6.91, 10.83, 9.38], [-6.32, 7.47, 10.55], [-7.32, 4.65, 10.58], [-7.97, 6.46, 11.07], [-3.67, 8.14, 11.4], [-8.01, 10.63, 11.75], [-9.61, 5.73, 11.97], [-5.31, 7.42, 12.28], [-5.93, 9.25, 12.78], [-9.61, 13.77, 12.8], [-8.99, 10.35, 14.16], [-4.7, 7.5, 14.18], [-5.31, 9.33, 14.68], [-6.33, 11.02, 15.0], [-7.97, 6.12, 15.28], [-6.95, 8.6, 15.56], [-7.97, 10.29, 15.88], [-8.58, 12.12, 16.38], [-4.29, 9.27, 16.39], [-8.99, 5.85, 17.76], [-7.36, 10.37, 17.78], [-7.97, 12.2, 18.28], [-11.65, 6.52, 18.59], [-5.31, 9.0, 18.87], [-6.95, 4.1, 19.16], [-7.97, 5.79, 19.47], [-3.27, 7.62, 19.97], [-6.95, 12.14, 19.99], [-6.33, 8.73, 21.35], [-10.01, 13.24, 21.37], [-7.97, 7.71, 21.87], [-3.68, 9.38, 22.19], [-7.96, 11.89, 22.48], [-9.6, 7.02, 22.83], [-5.32, 8.63, 23.05], [-5.93, 10.45, 23.54], [-6.97, 7.63, 23.59], [-9.01, 11.53, 24.92], [-4.74, 8.68, 24.94], [-5.34, 10.52, 25.43], [-6.26, 12.25, 25.65], [-8.23, 7.38, 25.99], [-7.02, 9.9, 26.32], [-7.94, 11.68, 26.58], [-10.97, 6.1, 26.96], [-4.19, 10.33, 27.0], [-11.69, 11.77, 7.04], [0.39, 1.65, 7.0], [0.04, 3.34, 7.71], [-0.99, 5.06, 7.74], [-10.75, 7.72, 8.03], [-9.65, 10.11, 8.55], [-10.63, 11.86, 8.7], [2.05, 6.35, 9.15], [1.06, 3.46, 9.38], [-11.63, 7.47, 10.55], [-9.98, 12.02, 10.58], [-10.63, 13.83, 11.07], [-8.99, 8.14, 11.4], [-0.04, 3.26, 11.75], [1.02, 5.73, 11.97], [-10.63, 7.42, 12.28], [-11.24, 9.25, 12.78], [-1.64, 6.39, 12.8], [-1.02, 2.98, 14.16], [-10.01, 7.5, 14.18], [-10.63, 9.33, 14.68], [-11.65, 11.02, 15.0], [-10.63, 13.5, 15.28], [-12.26, 8.6, 15.56], [0.0, 2.92, 15.88], [-0.61, 4.75, 16.38], [-9.61, 9.27, 16.39], [1.64, 5.85, 17.76], [0.61, 3.0, 17.78], [0.0, 4.83, 18.28], [-1.02, 6.52, 18.59], [-10.63, 9.0, 18.87], [-9.61, 11.47, 19.16], [-10.63, 13.16, 19.47], [-8.58, 7.62, 19.97], [1.02, 4.77, 19.99], [-11.65, 8.73, 21.35], [-2.04, 5.87, 21.37], [0.0, 0.33, 21.87], [-8.99, 9.4, 22.2], [-0.02, 4.5, 22.46], [1.02, 6.98, 22.73], [-10.65, 8.72, 23.09], [-11.27, 10.54, 23.61], [-12.27, 7.67, 23.6], [-0.96, 4.41, 24.96], [-10.12, 8.8, 25.05], [-10.69, 10.68, 25.54], [1.69, 5.03, 25.9], [-13.13, 7.45, 26.14], [0.96, 2.67, 26.42], [-0.06, 4.44, 26.77], [-0.48, 6.31, 27.1], [-9.58, 10.72, 27.29], [-3.72, 4.4, 7.04], [-2.27, 9.02, 7.0], [-5.27, 3.34, 7.71], [-6.31, 5.06, 7.74], [-0.12, 7.72, 8.03], [-1.68, 2.74, 8.55], [-2.66, 4.48, 8.7], [-3.27, 6.35, 9.15], [-4.26, 3.46, 9.38], [-1.01, 7.47, 10.55], [-2.01, 4.65, 10.58], [-2.66, 6.46, 11.07], [-1.01, 0.77, 11.4], [-5.36, 3.26, 11.75], [-4.29, 5.73, 11.97], [0.0, 7.42, 12.28], [-3.27, 1.88, 12.78], [-6.95, 6.39, 12.8], [-3.68, 10.35, 14.16], [0.61, 7.5, 14.18], [-2.66, 1.96, 14.68], [-3.68, 3.65, 15.0], [-2.66, 6.12, 15.28], [-1.64, 8.6, 15.56], [-2.66, 10.29, 15.88], [-5.93, 4.75, 16.38], [-1.64, 1.9, 16.39], [-3.68, 5.85, 17.76], [-4.7, 3.0, 17.78], [-5.31, 4.83, 18.28], [-6.33, 6.52, 18.59], [-2.66, 1.63, 18.87], [-1.64, 4.1, 19.16], [-2.66, 5.79, 19.47], [2.04, 7.62, 19.97], [-4.29, 4.77, 19.99], [-1.02, 8.73, 21.35], [-7.36, 5.87, 21.37], [-2.66, 7.71, 21.87], [-1.01, 2.02, 22.13], [-5.27, 4.47, 22.44], [-4.29, 6.96, 22.74], [0.03, 8.67, 23.05], [-3.17, 3.15, 23.5], [-1.62, 7.67, 23.58], [-6.39, 4.29, 24.87], [-1.9, 1.44, 24.9], [-2.53, 3.26, 25.4], [-3.72, 4.88, 25.55], [-2.62, 7.28, 25.96], [-4.19, 2.43, 26.2], [-5.26, 4.03, 26.45], [-5.26, 5.08, 27.98], [-1.69, 3.33, 27.16], [-12.62, 7.0, 49.78], [0.9, 8.06, 50.6], [-10.82, 10.98, 48.14], [-10.86, 8.16, 48.0], [-12.21, 7.24, 45.72], [1.05, 8.12, 45.71], [-0.26, 7.24, 43.38], [-10.9, 8.12, 43.38], [-12.21, 7.24, 41.04], [1.05, 8.12, 41.04], [-10.89, 10.93, 38.7], [-10.9, 8.12, 38.7], [-12.21, 7.24, 36.36], [1.05, 8.12, 36.36], [-10.89, 10.93, 34.03], [-10.9, 8.12, 34.03], [-12.31, 7.44, 31.69], [0.91, 8.06, 31.56], [-10.33, 10.75, 29.45], [-11.1, 8.13, 29.28], [-7.31, 10.69, 49.78], [-9.72, 11.74, 50.6], [-8.17, 7.29, 48.14], [-5.55, 11.85, 48.0], [-6.9, 10.93, 45.72], [-9.58, 11.81, 45.71], [-10.89, 10.93, 43.38], [-5.59, 11.81, 43.38], [-6.9, 10.93, 41.04], [-9.58, 11.81, 41.04], [-8.23, 7.24, 38.7], [-5.59, 11.81, 38.7], [-6.9, 10.93, 36.36], [-9.58, 11.81, 36.36], [-8.23, 7.24, 34.03], [-5.59, 11.81, 34.03], [-6.97, 10.84, 31.8], [-9.51, 11.95, 31.81], [-8.86, 6.89, 30.17], [-6.1, 11.68, 29.26], [-4.65, 7.0, 49.78], [-7.07, 8.06, 50.6], [-5.51, 3.61, 48.14], [-2.89, 8.16, 48.0], [-4.24, 7.24, 45.72], [-6.92, 8.12, 45.71], [-8.23, 7.24, 43.38], [-2.93, 8.12, 43.38], [-4.24, 7.24, 41.04], [-6.92, 8.12, 41.04], [-5.57, 3.56, 38.7], [-2.93, 8.12, 38.7], [-4.24, 7.24, 36.36], [-6.92, 8.12, 36.36], [-5.57, 3.56, 34.03], [-2.93, 8.12, 34.03], [-4.12, 7.2, 31.66], [-6.88, 8.04, 31.71], [-5.97, 3.68, 29.58], [-3.13, 8.23, 29.32], [-1.99, 3.32, 49.78], [-4.41, 4.37, 50.6], [-0.2, 7.29, 48.14], [-0.23, 4.48, 48.0], [-1.59, 3.56, 45.72], [-4.26, 4.43, 45.71], [-5.57, 3.56, 43.38], [-0.28, 4.43, 43.38], [-1.59, 3.56, 41.04], [-4.26, 4.43, 41.04], [-0.26, 7.24, 38.7], [-0.28, 4.43, 38.7], [-1.59, 3.56, 36.36], [-4.26, 4.43, 36.36], [-0.26, 7.24, 34.03], [-0.28, 4.43, 34.03], [-1.6, 3.45, 31.68], [-4.26, 4.43, 31.69], [-0.66, 6.99, 29.28], [0.27, 4.37, 29.64]], "largest_force_eV_per_A": 0.042}, "notes_on_the_results": {"warnings": ["The joined cell has rearranged, moving an atom of O in BaSb₂O₆ by 1.4 Å, and another search could end elsewhere."]}, "run_times": ["structure search with the learned potential PET-MAD and D3 (242 atoms): 651 s on 16 vCPUs (AMD EPYC).", "r²SCAN+rVV10 potentials and edges of a bulk crystal in our DFT code, 2 runs (2 to 9 atoms): 4 to 5 s each on 16 vCPUs (AMD EPYC).", "HSE06 band edges of a bulk crystal in our DFT code, 2 runs (2 to 9 atoms): 8 to 9 s each on 16 vCPUs (AMD EPYC).", "r²SCAN+rVV10 relaxation of a slab in our DFT code, 4 runs (80 to 242 atoms): 84 to 3,890 s each on 16 vCPUs (AMD EPYC, Intel Xeon).", "r²SCAN+rVV10 single point of a slab in our DFT code (242 atoms): 503 s on 60 vCPUs (Intel Xeon).", "r²SCAN+rVV10 single point of a slab in our DFT code, 2 runs (80 to 162 atoms): 137 to 199 s each on 16 vCPUs (AMD EPYC, Intel Xeon)."]}